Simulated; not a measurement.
{"formula": "Y5NiIn2", "space_group": "Pbam", "property": "Bader charges", "method": {"name": "r²SCAN, with Bader's analysis of the density", "program": "our DFT code", "known_error": "In our tests on over 100 crystals, our DFT code's and VASP's mean charges of an element differed by 0.01 e in the median, and by about 0.3 e at most, in perchlorates, where our DFT code's match a calculation with all the electrons."}, "notes": ["Sites are numbered by element in the order of the structure's list, and are given only where an element's atoms differ by 0.05 e or more.", "A Bader charge is not an oxidation state: in a salt it's usually smaller, and in an alloy it also counts how the atoms share the space.", "Our own script averages the atoms' charges, and gives any maximum of the density on a bond between two like atoms of a non-metal or metalloid to those atoms.", "Electrons between the atoms, as in an electride, count as an atom's unless the density has a maximum there."], "caution": "The crystal's structure or ground state is in some doubt; see the notes after the results.", "values": {"mean_charges_e": {"Y": 1.37, "Ni": -2.45, "In": -2.21}, "charges_of_unlike_sites_e": {"Y1": 1.3, "Y2": 1.42, "Y3": 1.36}, "mean_basin_volumes_Å3": {"Y": 19.5, "Ni": 34.1, "In": 41.5}}, "structure": {"cell": {"a": 7.191, "b": 12.411, "c": 4.805}, "sites": [["Y", "2a", 0, 0, 0], ["Y", "4g", 0.1177, 0.2937, 0], ["Y", "4h", 0.1811, 0.579, 0.5], ["Ni", "2c", 0, 0.5, 0], ["In", "4h", 0.1048, 0.8373, 0.5]], "relaxed_in": "r²SCAN", "starting_structure": "a guess, made by putting other elements into a known structure and scaling its cell"}, "ground_state": {"method": "r²SCAN", "program": "our DFT code", "energy_above_hull_meV_per_atom": 52, "magnetic_order": "ferrimagnetic", "kind_of_order_is_decided_in_this_method": false}, "notes_on_the_results": {"notes": ["The remaining notes are on the crystal's structure and ground state.", "The magnetic order is undecided, since the lowest states are too close to rank with confidence. DFT often gives a metal weak moments that the real one lacks, so this one's may not be real."]}, "run_times": {"this_property": ["Our DFT code, r²SCAN single point with Bader charges (16 atoms, 210 k-points, spin-polarised): 2.0 min on 16 vCPUs (Intel Xeon)."]}}